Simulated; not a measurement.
{"material": "C2/m Ni₃Sn₄(001) on F-43m CdTe(110)", "family": "metals on semiconductors and insulators", "design": {"substrate": "CdTe", "film": "Ni3Sn4", "fit": 1}, "method": "One abrupt interface between two stoichiometric slabs in vacuum, at 0 K, with the film strained to the substrate. Indices are on the axes of each space group's standard setting. Each crystal was relaxed beforehand in r²SCAN+rVV10 in VASP. The learned potential PET-MAD ranked its faces and endings, and with D3 chose the arrangement, and but for magnetic metals and some other magnets set the film's thinning and inner displacements and each slab's far face, which DFT holds as they are. r²SCAN+rVV10 in our DFT code (PAW, 480 eV, dipole correction) relaxed up to 6 Å on each side of the interface, and the same atoms of each slab alone, for up to three pairs of endings. The values are those of the pair with the highest work of separation less the cost of its two cuts, which is the potential's less what the bare slabs gain in DFT. Band edges are those of the unstrained bulk crystals in HSE06, plus any spin–orbit shift from r²SCAN in VASP, lined up by the atoms' potentials in each slab's middle, and followed to the interface along any field there.", "check_against_measurements": {"summary": "The barriers were compared with published measurements on 249 pairs, whatever face was measured and with a pair's two barriers related by its measured gap, and were 0.45 eV off for electrons and 0.53 for holes (root mean square), with the largest misses on wide gaps. Their differences between two substrates under one metal beat predicting none, though for electrons only narrowly without the gaps of over 5 eV, but those between two metals on one substrate didn't: they were 0.44 eV off against 0.38, though 70% of those measured at 0.2 eV or more had the right sign. The works were compared with those of 62 pairs, mostly from liquid drops on ceramics or glass and then raised by 28% (the median by which the solid metals' calculated surface energies exceed their liquids' measured surface tensions), and were 0.76 J/m² too high on average, most of all on nitrides, SiC and diamond, and their differences were worse than predicting none (1.04 against 0.54 J/m²). The dipole is unchecked. Where two metals' barriers were calculated to differ by 0.65 eV or more, the measured difference was typically a third of that, so a ranking of metals is the calculation's, and may not hold in real contacts. The 25 electron barriers that were calculated at 0.6 eV or less, with 1.5 eV or more for holes, were 0.5 eV too low on average. About a fifth of the library was added after this comparison: most of its magnets, ordered alloys and semimetals, every crystal of over 24 atoms, and those with Pr, Nd or a noble gas. Eleven electron barriers with those metals, seven of them Cr's, were then 0.77 eV off, or 0.43 without Cr on BN, which was 2.2 eV too low. Three more were stopped unfinished.", "properties": {"electron barrier": {"bar": "missed, with an error in a change of substrate of 0.63 eV, against a bar of 0.40 and 1.31 for predicting no change", "least_change_taken_as_resolved": "0.65 eV"}, "hole barrier": {"bar": "missed, with an error in a change of substrate of 0.80 eV, against a bar of 0.40 and 1.71 for predicting no change", "least_change_taken_as_resolved": "0.8 eV"}}, "failed": {"a barrier's change between two metals on one substrate": "an error of 0.44 eV, against a bar of 0.40 and 0.38 for predicting no change", "work of separation": "an error in a change of 1.04 J/m², against a bar of 0.45 and 0.54 for predicting no change"}}, "known_limit": "Against measurements of liquid metals on crystals with a gap, this method's works of separation did worse than predicting no change. They are those of ideal, clean faces, and can be many times the measured ones, above all on diamond, SiC and nitrides. Our DFT code often warns that a k-mesh, which is shifted off Γ, lacks the crystal's symmetry. For 107 bulk crystals with that warning, the HSE06 gaps were within 0.1 eV of VASP's. Its effect on the slabs is untested.", "warnings": ["Nothing tests how far the two crystals would react in time, or whether this interface could be grown. Other faces, endings or oxygen contents can give very different values."], "substrate": {"formula": "CdTe", "space_group": "F-43m", "lattice_lengths_A": [6.527, 6.527, 6.527], "face": "(110)", "cells_in_the_ending": 1, "outer_planes_before_relaxing": "CdTe, CdTe at 2.3 Å", "on_the_relaxed_bare_face": "each element's outermost atom lies at a depth of 0.0 Å for Te and 0.8 Å for Cd", "hse06_gap_eV": 1.29, "r2scan_rvv10_gap_without_spin_orbit_coupling_eV": 1.17, "spin_orbit_coupling_included": true, "bare_ionisation_energy_eV": 5.45, "bare_electron_affinity_eV": 4.16}, "film": {"formula": "Ni3Sn4", "space_group": "C2/m", "lattice_lengths_A": [12.135, 4.041, 5.201], "face": "(001)", "cells_in_the_ending": 1, "outer_planes_before_relaxing": "NiSn, Sn at 0.7 Å, Ni at 1.7 Å, Sn at 2.6 Å", "on_the_relaxed_bare_face": "each element's outermost atom lies at a depth of 0.0 Å for Sn and 0.2 Å for Ni", "note": "The lattice lengths are the unstrained crystal's, and the bare levels the strained film's.", "bare_work_function_eV": 4.46}, "fit": "5 cells of Ni₃Sn₄(001) on 4 of CdTe(110), with [1-10] along [001], in 120.5 Å² and 185 atoms; the film is strained by +2.1% and −3.7% in the plane and +1.4% along its normal", "values": {"electron_barrier_eV": 0.39, "hole_barrier_eV": 0.9, "work_of_separation_J_per_m2": 0.73, "shortest_distance_across_A": 2.51, "interface_dipole_eV": -0.09}, "standard_errors": {}, "definitions": {"electron_barrier_eV": "The substrate's conduction edge less the Fermi level.", "hole_barrier_eV": "The Fermi level less the substrate's valence edge.", "work_of_separation_J_per_m2": "The energy to part the interface into two relaxed slabs, with the film still strained.", "shortest_distance_across_A": "The shortest distance between an atom of the substrate and one of the film.", "interface_dipole_eV": "How far joining raises the film's levels against the substrate's, from where a common vacuum level puts them."}, "search": ["the learned potential PET-MAD, with D3's dispersion, relaxed 32 placings, and has a work of separation of 0.82 J/m² for this one", "CdTe ends, before relaxing and in one cell of its face, in CdTe, CdTe at 2.3 Å", "Ni₃Sn₄ ends, before relaxing and in one cell of its face, in NiSn, Sn at 0.7 Å, Ni at 1.7 Å, Sn at 2.6 Å"], "other_endings": [], "bonding": "shortest distance across 2.51 Å (Ni–Cd, the film's atom first); contacts within 1.17 times their covalent radii and 0.7 Å of both atoms' shortest: Ni–Cd 2.5 per nm² at 2.51–2.77 Å, Ni–Te 2.5 per nm² at 2.56–2.71 Å, Sn–Te 2.5 per nm² at 2.87–3.23 Å, Sn–Cd 3.3 per nm² at 2.90–3.09 Å", "structure": {"cell_A": [[0.0, 6.527, 0.0], [-18.461, 0.0, 0.0], [0.0, 0.0, 50.4]], "symbols": "Cd Te Cd Te Cd Te Cd Te Cd Te Cd Te Cd Te Cd Te Cd Te Cd Te Cd Te Cd Te Cd Te Cd Te Cd Te Cd Te Cd Te Cd Te Cd Te Cd Te Cd Te Cd Te Cd Te Cd Te Cd Te Cd Te Cd Te Cd Te Cd Te Cd Te Cd Te Cd Te Cd Te Cd Te Cd Te Cd Te Cd Te Cd Te Cd Te Cd Te Ni Sn Sn Ni Sn Sn Ni Ni Sn Sn Ni Sn Sn Ni Ni Sn Sn Ni Sn Sn Ni Ni Sn Sn Ni Sn Sn Ni Ni Sn Sn Ni Sn Sn Ni Ni Sn Sn Ni Sn Sn Ni Ni Sn Sn Ni Sn Sn Ni Ni Sn Sn Ni Sn Sn Ni Ni Sn Sn Ni Sn Sn Ni Ni Sn Sn Ni Sn Sn Ni Ni Sn Sn Ni Sn Sn Ni Ni Sn Sn Ni Sn Sn Ni Ni Sn Sn Ni Sn Sn Ni Ni Sn Sn Ni Sn Sn Ni Ni Sn Sn Ni Sn Sn Ni", "substrate_atoms": 80, "positions_from_the_learned_potential_A": [[-11.54, 3.73, 7.69], [-13.85, 5.04, 6.88], [-13.85, 6.46, 9.3], [-11.54, 1.58, 9.43], [-11.54, 3.26, 11.69], [-13.85, 4.9, 11.69], [-13.85, 6.53, 14.0], [-11.54, 1.63, 14.0], [-11.54, 3.26, 16.31], [-13.85, 4.9, 16.31], [-13.85, 0.0, 18.62], [-11.54, 1.63, 18.62], [-11.54, 3.26, 20.92], [-13.85, 4.9, 20.92], [-13.85, 0.0, 23.23], [-11.54, 1.63, 23.23], [-11.64, 3.11, 25.61], [-13.82, 4.9, 25.53], [-13.93, 6.53, 27.82], [-11.76, 1.96, 28.22], [-6.93, 3.73, 7.69], [-9.23, 5.04, 6.88], [-9.23, 6.46, 9.3], [-6.93, 1.58, 9.43], [-6.92, 3.26, 11.69], [-9.23, 4.9, 11.69], [-9.23, 6.53, 14.0], [-6.92, 1.63, 14.0], [-6.92, 3.26, 16.31], [-9.23, 4.9, 16.31], [-9.23, 0.0, 18.62], [-6.92, 1.63, 18.62], [-6.92, 3.26, 20.92], [-9.23, 4.9, 20.92], [-9.23, 0.0, 23.23], [-6.92, 1.63, 23.23], [-6.92, 3.4, 25.4], [-9.36, 4.78, 25.41], [-8.78, 5.74, 27.91], [-7.01, 1.49, 27.48], [-2.31, 3.73, 7.69], [-4.62, 5.04, 6.88], [-4.62, 6.46, 9.3], [-2.31, 1.58, 9.43], [-2.31, 3.26, 11.69], [-4.62, 4.9, 11.69], [-4.62, 6.53, 14.0], [-2.31, 1.63, 14.0], [-2.31, 3.26, 16.31], [-4.62, 4.9, 16.31], [-4.62, 0.0, 18.62], [-2.31, 1.63, 18.62], [-2.31, 3.26, 20.92], [-4.62, 4.9, 20.92], [-4.62, 0.0, 23.23], [-2.31, 1.63, 23.23], [-2.17, 3.32, 25.48], [-4.55, 4.86, 25.55], [-4.61, 6.41, 27.89], [-2.17, 1.54, 27.71], [-16.16, 3.73, 7.69], [-0.0, 5.04, 6.88], [-0.0, 6.46, 9.3], [-16.16, 1.58, 9.43], [-16.15, 3.26, 11.69], [0.0, 4.9, 11.69], [-18.46, 6.53, 14.0], [-16.15, 1.63, 14.0], [-16.15, 3.26, 16.31], [-18.46, 4.9, 16.31], [0.0, 0.0, 18.62], [-16.15, 1.63, 18.62], [-16.15, 3.26, 20.92], [0.0, 4.9, 20.92], [0.0, 0.0, 23.23], [-16.15, 1.63, 23.23], [-16.14, 3.27, 25.54], [-18.4, 4.98, 25.6], [-18.45, 6.09, 28.21], [-16.23, 1.64, 27.85], [-5.45, 1.6, 43.4], [-6.78, 5.94, 43.52], [-4.12, 3.8, 43.01], [-4.76, 6.01, 41.97], [-5.45, 1.76, 40.94], [-6.47, 4.9, 40.39], [-4.1, 3.93, 40.22], [-5.81, 2.87, 38.57], [-7.11, 0.55, 38.48], [-4.46, 5.03, 37.81], [-5.14, 0.77, 36.87], [-5.83, 3.03, 35.92], [-6.87, 6.21, 35.26], [-4.48, 5.2, 35.16], [-6.18, 4.13, 33.51], [-3.79, 3.2, 33.38], [-4.85, 6.32, 32.87], [-5.55, 2.1, 31.79], [-6.19, 4.3, 30.7], [-7.21, 0.89, 30.28], [-4.85, 6.48, 30.43], [-9.14, 0.29, 43.4], [-10.47, 4.63, 43.52], [-7.81, 2.49, 43.01], [-8.45, 4.71, 41.97], [-9.14, 0.46, 40.94], [-10.17, 3.59, 40.39], [-7.79, 2.62, 40.22], [-9.5, 1.56, 38.57], [-10.8, 5.77, 38.48], [-8.15, 3.73, 37.81], [-8.83, 5.99, 36.87], [-9.52, 1.73, 35.92], [-10.56, 4.9, 35.26], [-8.17, 3.89, 35.16], [-9.9, 2.81, 33.52], [-7.52, 1.88, 33.39], [-8.54, 5.01, 32.84], [-9.26, 0.75, 31.78], [-9.75, 2.99, 30.79], [-10.92, 5.97, 30.14], [-8.55, 5.21, 30.36], [-12.83, 5.51, 43.4], [-14.16, 3.32, 43.52], [-11.51, 1.18, 43.01], [-12.14, 3.4, 41.97], [-12.83, 5.68, 40.94], [-13.86, 2.29, 40.39], [-11.48, 1.32, 40.22], [-13.19, 0.26, 38.57], [-14.5, 4.47, 38.48], [-11.84, 2.42, 37.81], [-12.53, 4.69, 36.87], [-13.21, 0.42, 35.92], [-14.25, 3.6, 35.26], [-11.86, 2.59, 35.16], [-13.59, 1.54, 33.55], [-11.24, 0.52, 33.32], [-12.21, 3.63, 32.7], [-12.92, 5.84, 31.66], [-13.71, 1.59, 30.89], [-14.62, 4.72, 29.99], [-12.25, 3.63, 30.13], [-16.52, 4.21, 43.4], [-17.85, 2.02, 43.52], [-15.2, 6.41, 43.01], [-15.84, 2.1, 41.97], [-16.52, 4.38, 40.94], [-17.55, 0.98, 40.39], [-15.17, 0.01, 40.22], [-16.88, 5.48, 38.57], [-18.19, 3.16, 38.48], [-15.54, 1.12, 37.81], [-16.22, 3.38, 36.87], [-16.9, 5.64, 35.92], [-17.94, 2.29, 35.26], [-15.56, 1.28, 35.16], [-17.26, 0.21, 33.54], [-14.86, 5.75, 33.32], [-15.94, 2.4, 32.79], [-16.54, 4.62, 31.73], [-17.26, 0.35, 30.9], [-18.34, 3.68, 30.0], [-16.02, 2.53, 30.22], [-1.76, 2.9, 43.4], [-3.08, 0.71, 43.52], [-0.43, 5.1, 43.01], [-1.07, 0.79, 41.97], [-1.75, 3.07, 40.94], [-2.78, 6.2, 40.39], [-0.4, 5.23, 40.22], [-2.12, 4.17, 38.57], [-3.42, 1.86, 38.48], [-0.77, 6.34, 37.81], [-1.45, 2.08, 36.87], [-2.14, 4.34, 35.92], [-3.17, 0.99, 35.26], [-0.79, 6.5, 35.16], [-2.47, 5.47, 33.52], [-0.09, 4.46, 33.3], [-1.14, 1.09, 32.72], [-1.81, 3.36, 31.73], [-2.52, 5.57, 30.77], [-3.51, 2.14, 30.3], [-1.09, 1.25, 30.15]], "relaxed_positions_A": [[-11.54, 3.73, 7.69], [-13.85, 5.04, 6.88], [-13.85, 6.46, 9.3], [-11.54, 1.58, 9.43], [-11.54, 3.26, 11.69], [-13.85, 4.9, 11.69], [-13.85, 6.53, 14.0], [-11.54, 1.63, 14.0], [-11.54, 3.26, 16.31], [-13.85, 4.9, 16.31], [-13.85, 0.0, 18.62], [-11.54, 1.63, 18.62], [-11.54, 3.26, 20.92], [-13.85, 4.9, 20.92], [-13.85, 0.0, 23.23], [-11.54, 1.63, 23.23], [-11.65, 3.08, 25.64], [-13.8, 4.9, 25.52], [-14.02, 6.56, 27.79], [-11.77, 1.93, 28.23], [-6.93, 3.73, 7.69], [-9.23, 5.04, 6.88], [-9.23, 6.46, 9.3], [-6.93, 1.58, 9.43], [-6.92, 3.26, 11.69], [-9.23, 4.9, 11.69], [-9.23, 6.53, 14.0], [-6.92, 1.63, 14.0], [-6.92, 3.26, 16.31], [-9.23, 4.9, 16.31], [-9.23, 0.0, 18.62], [-6.92, 1.63, 18.62], [-6.92, 3.26, 20.92], [-9.23, 4.9, 20.92], [-9.23, 0.0, 23.23], [-6.92, 1.63, 23.23], [-6.91, 3.38, 25.43], [-9.36, 4.73, 25.38], [-8.8, 5.64, 27.91], [-7.04, 1.4, 27.47], [-2.31, 3.73, 7.69], [-4.62, 5.04, 6.88], [-4.62, 6.46, 9.3], [-2.31, 1.58, 9.43], [-2.31, 3.26, 11.69], [-4.62, 4.9, 11.69], [-4.62, 6.53, 14.0], [-2.31, 1.63, 14.0], [-2.31, 3.26, 16.31], [-4.62, 4.9, 16.31], [-4.62, 0.0, 18.62], [-2.31, 1.63, 18.62], [-2.31, 3.26, 20.92], [-4.62, 4.9, 20.92], [-4.62, 0.0, 23.23], [-2.31, 1.63, 23.23], [-2.14, 3.34, 25.47], [-4.54, 4.85, 25.53], [-4.58, 6.36, 27.9], [-2.22, 1.61, 27.75], [-16.16, 3.73, 7.69], [-0.0, 5.04, 6.88], [-0.0, 6.46, 9.3], [-16.16, 1.58, 9.43], [-16.15, 3.26, 11.69], [0.0, 4.9, 11.69], [-18.46, 6.53, 14.0], [-16.15, 1.63, 14.0], [-16.15, 3.26, 16.31], [-18.46, 4.9, 16.31], [0.0, 0.0, 18.62], [-16.15, 1.63, 18.62], [-16.15, 3.26, 20.92], [0.0, 4.9, 20.92], [0.0, 0.0, 23.23], [-16.15, 1.63, 23.23], [-16.14, 3.31, 25.53], [-18.39, 5.02, 25.59], [-18.51, 6.09, 28.26], [-16.29, 1.7, 27.84], [-5.45, 1.6, 43.42], [-6.77, 5.93, 43.54], [-4.12, 3.79, 43.03], [-4.76, 6.01, 41.99], [-5.44, 1.76, 40.96], [-6.47, 4.9, 40.41], [-4.09, 3.93, 40.24], [-5.8, 2.87, 38.6], [-7.11, 0.55, 38.5], [-4.46, 5.03, 37.83], [-5.14, 0.77, 36.89], [-5.83, 3.03, 35.95], [-6.86, 6.21, 35.28], [-4.48, 5.2, 35.18], [-6.18, 4.11, 33.52], [-3.78, 3.19, 33.42], [-4.84, 6.3, 32.88], [-5.54, 2.08, 31.8], [-6.17, 4.33, 30.76], [-7.25, 0.93, 30.29], [-4.86, 6.54, 30.44], [-9.14, 0.29, 43.42], [-10.47, 4.63, 43.54], [-7.81, 2.49, 43.03], [-8.45, 4.71, 41.99], [-9.14, 0.46, 40.96], [-10.16, 3.59, 40.41], [-7.79, 2.62, 40.24], [-9.5, 1.56, 38.6], [-10.8, 5.77, 38.5], [-8.15, 3.73, 37.83], [-8.83, 5.99, 36.89], [-9.52, 1.73, 35.95], [-10.56, 4.9, 35.28], [-8.17, 3.89, 35.18], [-9.89, 2.8, 33.55], [-7.51, 1.87, 33.41], [-8.53, 4.99, 32.84], [-9.25, 0.73, 31.82], [-9.76, 2.99, 30.82], [-10.91, 5.99, 30.13], [-8.53, 5.22, 30.37], [-12.83, 5.51, 43.42], [-14.16, 3.32, 43.54], [-11.5, 1.18, 43.03], [-12.14, 3.4, 41.99], [-12.83, 5.68, 40.96], [-13.86, 2.28, 40.41], [-11.48, 1.31, 40.24], [-13.19, 0.26, 38.6], [-14.49, 4.46, 38.5], [-11.84, 2.42, 37.83], [-12.52, 4.69, 36.89], [-13.21, 0.42, 35.95], [-14.25, 3.6, 35.28], [-11.86, 2.59, 35.18], [-13.59, 1.52, 33.57], [-11.23, 0.52, 33.36], [-12.21, 3.6, 32.72], [-12.89, 5.84, 31.71], [-13.71, 1.57, 30.9], [-14.61, 4.77, 29.99], [-12.25, 3.64, 30.15], [-16.52, 4.21, 43.42], [-17.85, 2.02, 43.54], [-15.2, 6.41, 43.03], [-15.83, 2.1, 41.99], [-16.52, 4.37, 40.96], [-17.55, 0.98, 40.41], [-15.17, 0.01, 40.24], [-16.88, 5.48, 38.6], [-18.18, 3.16, 38.5], [-15.53, 1.12, 37.83], [-16.22, 3.38, 36.89], [-16.9, 5.64, 35.95], [-17.94, 2.29, 35.28], [-15.55, 1.28, 35.18], [-17.25, 0.2, 33.56], [-14.86, 5.74, 33.33], [-15.94, 2.39, 32.79], [-16.53, 4.63, 31.74], [-17.23, 0.36, 30.9], [-18.34, 3.68, 30.01], [-16.0, 2.57, 30.22], [-1.75, 2.9, 43.42], [-3.08, 0.71, 43.54], [-0.43, 5.1, 43.03], [-1.06, 0.79, 41.99], [-1.75, 3.07, 40.96], [-2.78, 6.2, 40.41], [-0.4, 5.23, 40.24], [-2.11, 4.17, 38.6], [-3.42, 1.85, 38.5], [-0.76, 6.34, 37.83], [-1.45, 2.07, 36.89], [-2.13, 4.34, 35.95], [-3.17, 0.99, 35.28], [-0.78, 6.5, 35.18], [-2.46, 5.45, 33.52], [-0.07, 4.47, 33.32], [-1.13, 1.08, 32.74], [-1.8, 3.37, 31.78], [-2.53, 5.57, 30.79], [-3.5, 2.2, 30.33], [-1.1, 1.26, 30.19]], "largest_force_eV_per_A": 0.022}, "run_times": ["structure search with the learned potential PET-MAD and D3 (185 atoms): 327 s on 16 vCPUs (AMD EPYC).", "r²SCAN+rVV10 potentials and edges of a bulk crystal in our DFT code (2 atoms): 4 s on 16 vCPUs (AMD EPYC).", "HSE06 band edges of a bulk crystal in our DFT code (2 atoms): 9 s on 16 vCPUs (AMD EPYC).", "r²SCAN+rVV10 relaxation of a slab in our DFT code (185 atoms): 925 s on 60 vCPUs (Intel Xeon).", "r²SCAN+rVV10 single point of a slab in our DFT code (185 atoms): 391 s on 60 vCPUs (Intel Xeon).", "r²SCAN+rVV10 relaxation of a slab in our DFT code, 2 runs (80 to 105 atoms): 111 to 237 s each on 16 vCPUs (AMD EPYC).", "r²SCAN+rVV10 single point of a slab in our DFT code, 2 runs (80 to 105 atoms): 147 to 350 s each on 16 vCPUs (AMD EPYC)."]}